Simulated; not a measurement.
{"material": "Pa-3 RuSe₂(100) on R-3m LaCuO₂(01-12)", "family": "junctions of semiconductors and insulators", "design": {"substrate": "LaCuO2", "film": "RuSe2", "fit": 1}, "method": "One abrupt interface between two stoichiometric slabs in vacuum, at 0 K, with the film strained to the substrate. Indices are on the axes of each space group's standard setting. Each crystal was relaxed beforehand in r²SCAN+rVV10 in VASP. The learned potential PET-MAD ranked its faces and endings, and with D3 chose the arrangement, and but for magnetic metals and some other magnets set the film's thinning and inner displacements and each slab's far face, which DFT holds as they are. r²SCAN+rVV10 in our DFT code (PAW, 480 eV, dipole correction) relaxed up to 6 Å on each side of the interface, and the same atoms of each slab alone, for up to three pairs of endings. The values are those of the pair with the highest work of separation less the cost of its two cuts, which is the potential's less what the bare slabs gain in DFT. Band edges are those of the unstrained bulk crystals in HSE06, plus any spin–orbit shift from r²SCAN in VASP, lined up by the atoms' potentials in each slab's middle, and followed to the interface along any field there.", "check_against_measurements": {"summary": "The valence offsets were compared with published measurements on 103 pairs, whatever face was measured, and the conduction offsets on 40, many of them derived from measured gaps. They were 0.91 and 0.93 eV off (root mean square). Half of the valence offsets were within 0.38 eV, but 19 missed by over 1 eV, and the worst by 3.9 eV. Sorted afterwards, those with a face that is said to be made neutral by a partly filled plane, or with a warning of a field, did no better than predicting no change, and those with a gap of over 6 eV were about 1.2 eV off. The work and the dipole are unchecked. About a fifth of the library was added after this comparison: most of its magnets, ordered alloys and semimetals, every crystal of over 24 atoms, and those with Pr, Nd or a noble gas.", "properties": {"valence offset": {"bar": "missed, with a mean error in a change of 0.92 eV, against a bar of 0.35 and 1.76 for predicting no change", "least_change_taken_as_resolved": "0.95 eV"}, "conduction offset": {"bar": "missed, with a mean error in a change of 0.70 eV, against a bar of 0.35 and 1.42 for predicting no change", "least_change_taken_as_resolved": "0.95 eV"}}}, "known_limit": "Our DFT code often warns that a k-mesh, which is shifted off Γ, lacks the crystal's symmetry. For 107 bulk crystals with that warning, the HSE06 gaps were within 0.1 eV of VASP's. Its effect on the slabs is untested.", "warnings": ["Nothing tests how far the two crystals would react in time, or whether this interface could be grown. Other faces, endings or oxygen contents can give very different values."], "substrate": {"formula": "LaCuO2", "space_group": "R-3m", "lattice_lengths_A": [3.832, 3.832, 16.906], "face": "(01-12)", "cells_in_the_ending": 1, "outer_planes_before_relaxing": "O, LaCu at 0.7 Å, O at 1.3 Å", "on_the_relaxed_bare_face": "each element's outermost atom lies at a depth of 0.0 Å for O, 0.5 Å for La and 0.6 Å for Cu", "hse06_gap_eV": 3.82, "r2scan_rvv10_gap_without_spin_orbit_coupling_eV": 2.72, "spin_orbit_coupling_included": true, "bare_ionisation_energy_eV": 5.32, "bare_electron_affinity_eV": 1.51}, "film": {"formula": "RuSe2", "space_group": "Pa-3", "lattice_lengths_A": [5.957, 5.957, 5.957], "face": "(100)", "cells_in_the_ending": 1, "outer_planes_before_relaxing": "Se₂, Ru₂ at 0.7 Å, Se₂ at 1.4 Å, Se₂ at 3.0 Å", "on_the_relaxed_bare_face": "each element's outermost atom lies at a depth of 0.0 Å for Se and 0.8 Å for Ru", "note": "The lattice lengths are the unstrained crystal's, and the bare levels the strained film's.", "hse06_gap_eV": 1.23, "r2scan_rvv10_gap_without_spin_orbit_coupling_eV": 0.47, "spin_orbit_coupling_included": true, "bare_ionisation_energy_eV": 5.9, "bare_electron_affinity_eV": 4.67}, "fit": "2 cells of RuSe₂(100) on 3 of LaCuO₂(01-12), with [010] along [01-1-1], in 69.6 Å² and 168 atoms; the film is strained by +1.6% and −3.5% in the plane and +0.5% along its normal", "values": {"valence_offset_eV": 0.32, "conduction_offset_eV": -2.27, "work_of_separation_J_per_m2": 0.68, "shortest_distance_across_A": 2.34, "interface_dipole_eV": 0.9, "alignment": "straddling (type I), with the lower conduction edge in RuSe₂ and the higher valence edge in RuSe₂"}, "standard_errors": {}, "definitions": {"valence_offset_eV": "The film's valence edge less the substrate's.", "conduction_offset_eV": "The film's conduction edge less the substrate's.", "work_of_separation_J_per_m2": "The energy to part the interface into two relaxed slabs, with the film still strained.", "shortest_distance_across_A": "The shortest distance between an atom of the substrate and one of the film.", "interface_dipole_eV": "How far joining raises the film's levels against the substrate's, from where a common vacuum level puts them."}, "search": ["the learned potential PET-MAD, with D3's dispersion, relaxed 32 placings, and has a work of separation of 0.77 J/m² for this one", "LaCuO₂ ends, before relaxing and in one cell of its face, in O, LaCu at 0.7 Å, O at 1.3 Å", "RuSe₂ ends, before relaxing and in one cell of its face, in Se₂, Ru₂ at 0.7 Å, Se₂ at 1.4 Å, Se₂ at 3.0 Å"], "other_endings": [], "bonding": "shortest distance across 2.34 Å (Ru–O, the film's atom first); contacts within 1.17 times their covalent radii and 0.7 Å of both atoms' shortest: Ru–O 2.9 per nm² at 2.34–2.45 Å, Se–Cu 4.3 per nm² at 2.68–2.82 Å, Se–La 4.3 per nm² at 3.10–3.72 Å, Ru–La 2.9 per nm² at 3.38–3.78 Å", "structure": {"cell_A": [[0.0, 6.054, 0.0], [-11.496, 0.0, 0.0], [0.0, 0.0, 53.76]], "symbols": "O La Cu O O La Cu O O La Cu O O La Cu O O La Cu O O La Cu O O La Cu O O La Cu O O La Cu O O La Cu O O La Cu O O La Cu O O La Cu O O La Cu O O La Cu O O La Cu O O La Cu O O La Cu O Se Se Ru Ru Se Se Se Se Ru Ru Se Se Se Se Ru Ru Se Se Se Se Ru Ru Se Se Se Se Ru Ru Se Se Se Se Ru Ru Se Se Se Se Ru Ru Se Se Se Se Ru Ru Se Se Se Se Ru Ru Se Se Se Se Ru Ru Se Se Se Se Ru Ru Se Se Se Se Ru Ru Se Se Se Se Ru Ru Se Se Se Se Ru Ru Se Se Se Se Ru Ru Se Se Se Se Ru Ru Se Se", "substrate_atoms": 72, "positions_from_the_learned_potential_A": [[-7.66, 4.65, 6.67], [-5.74, 5.85, 7.16], [-7.66, 2.96, 7.25], [-3.83, 1.24, 7.75], [-5.74, 5.86, 9.51], [-7.66, 1.18, 10.15], [-5.74, 4.19, 10.18], [-5.75, 2.51, 10.82], [-7.66, 1.06, 12.58], [-5.75, 2.42, 13.24], [-7.66, 5.44, 13.24], [-3.83, 3.77, 13.9], [-5.75, 2.28, 15.67], [-7.66, 3.63, 16.33], [-5.75, 0.6, 16.33], [-5.75, 4.98, 16.99], [-7.67, 3.53, 18.74], [-5.77, 4.85, 19.44], [-7.66, 1.89, 19.47], [-3.87, 0.14, 20.0], [-5.91, 4.76, 21.82], [-7.67, 0.19, 22.55], [-5.69, 3.06, 22.46], [-5.45, 1.39, 23.22], [-3.83, 4.65, 6.67], [-1.91, 5.85, 7.16], [-3.83, 2.96, 7.25], [-11.49, 1.24, 7.75], [-1.91, 5.86, 9.51], [-3.83, 1.18, 10.15], [-1.91, 4.19, 10.18], [-1.92, 2.51, 10.82], [-3.83, 1.06, 12.58], [-1.92, 2.42, 13.24], [-3.83, 5.44, 13.24], [-0.0, 3.77, 13.9], [-1.92, 2.28, 15.67], [-3.83, 3.63, 16.33], [-1.92, 0.6, 16.33], [-1.92, 4.98, 16.99], [-3.85, 3.51, 18.75], [-1.91, 4.88, 19.4], [-3.86, 1.83, 19.39], [-11.45, 0.15, 20.09], [-1.92, 4.63, 21.73], [-3.81, 0.0, 22.4], [-1.87, 2.93, 22.26], [-1.9, 1.16, 22.46], [-11.49, 4.65, 6.67], [-9.58, 5.85, 7.16], [-11.49, 2.96, 7.25], [-7.66, 1.24, 7.75], [-9.57, 5.86, 9.51], [-11.5, 1.18, 10.15], [-9.58, 4.19, 10.18], [-9.58, 2.51, 10.82], [-11.5, 1.06, 12.58], [-9.58, 2.42, 13.24], [0.0, 5.44, 13.24], [-7.66, 3.77, 13.9], [-9.58, 2.28, 15.67], [0.0, 3.63, 16.33], [-9.58, 0.6, 16.33], [-9.58, 4.98, 16.99], [-11.47, 3.5, 18.75], [-9.57, 4.88, 19.43], [-11.47, 1.83, 19.44], [-7.66, 0.26, 20.2], [-9.41, 4.73, 21.78], [-0.02, 5.99, 22.5], [-9.64, 3.05, 22.48], [-9.88, 1.42, 23.29], [-7.23, 5.79, 47.09], [-10.11, 1.27, 47.09], [-7.96, 1.94, 46.24], [-10.83, 5.12, 46.24], [-8.6, 4.3, 45.71], [-5.72, 2.75, 45.71], [-5.68, 5.79, 44.09], [-8.56, 1.27, 44.09], [-10.74, 2.01, 43.39], [-7.87, 5.04, 43.39], [-10.06, 4.29, 42.66], [-7.19, 2.76, 42.66], [-7.2, 5.78, 41.12], [-10.08, 1.28, 41.12], [-7.87, 2.01, 40.39], [-10.75, 5.04, 40.39], [-8.55, 4.3, 39.66], [-5.67, 2.75, 39.66], [-5.67, 5.77, 38.12], [-8.55, 1.28, 38.12], [-10.75, 2.01, 37.4], [-7.88, 5.04, 37.4], [-10.08, 4.31, 36.67], [-7.21, 2.75, 36.67], [-7.2, 5.78, 35.13], [-10.08, 1.28, 35.13], [-7.87, 2.01, 34.4], [-10.75, 5.04, 34.4], [-8.55, 4.3, 33.68], [-5.67, 2.75, 33.68], [-5.67, 5.77, 32.14], [-8.55, 1.28, 32.14], [-10.75, 2.01, 31.41], [-7.88, 5.04, 31.41], [-10.08, 4.31, 30.68], [-7.21, 2.75, 30.69], [-7.19, 5.79, 29.16], [-10.08, 1.28, 29.14], [-7.87, 2.02, 28.42], [-10.75, 5.04, 28.42], [-8.56, 4.3, 27.75], [-5.66, 2.73, 27.65], [-5.71, 5.76, 26.12], [-8.57, 1.28, 26.15], [-10.74, 2.04, 25.43], [-7.92, 5.01, 25.58], [-10.07, 4.32, 24.77], [-7.28, 2.85, 24.73], [-1.49, 5.79, 47.09], [-4.36, 1.27, 47.09], [-2.21, 1.94, 46.24], [-5.09, 5.12, 46.24], [-2.85, 4.3, 45.71], [-11.47, 2.75, 45.71], [-11.43, 5.79, 44.09], [-2.81, 1.27, 44.09], [-5.0, 2.01, 43.39], [-2.12, 5.04, 43.39], [-4.32, 4.29, 42.66], [-1.44, 2.76, 42.66], [-1.46, 5.78, 41.12], [-4.33, 1.28, 41.12], [-2.13, 2.01, 40.39], [-5.0, 5.04, 40.39], [-2.8, 4.3, 39.66], [-11.42, 2.75, 39.66], [-11.42, 5.77, 38.12], [-2.8, 1.28, 38.12], [-5.0, 2.01, 37.4], [-2.13, 5.04, 37.4], [-4.33, 4.31, 36.67], [-1.46, 2.75, 36.67], [-1.46, 5.78, 35.13], [-4.33, 1.28, 35.13], [-2.13, 2.01, 34.4], [-5.0, 5.04, 34.4], [-2.8, 4.3, 33.68], [-11.42, 2.75, 33.68], [-11.42, 5.77, 32.14], [-2.8, 1.28, 32.14], [-5.0, 2.01, 31.41], [-2.13, 5.04, 31.41], [-4.33, 4.31, 30.68], [-1.46, 2.75, 30.69], [-1.45, 5.79, 29.15], [-4.33, 1.27, 29.13], [-2.13, 2.02, 28.4], [-5.0, 5.04, 28.41], [-2.81, 4.3, 27.73], [-11.42, 2.74, 27.64], [-11.45, 5.81, 26.13], [-2.86, 1.28, 26.06], [-5.12, 2.0, 25.42], [-2.16, 5.02, 25.56], [-4.32, 4.24, 24.79], [-1.42, 2.88, 24.75]], "relaxed_positions_A": [[-7.66, 4.65, 6.67], [-5.74, 5.85, 7.16], [-7.66, 2.96, 7.25], [-3.83, 1.24, 7.75], [-5.74, 5.86, 9.51], [-7.66, 1.18, 10.15], [-5.74, 4.19, 10.18], [-5.75, 2.51, 10.82], [-7.66, 1.06, 12.58], [-5.75, 2.42, 13.24], [-7.66, 5.44, 13.24], [-3.83, 3.77, 13.9], [-5.75, 2.28, 15.67], [-7.66, 3.63, 16.33], [-5.75, 0.6, 16.33], [-5.75, 4.98, 16.99], [-7.67, 3.52, 18.75], [-5.76, 4.84, 19.44], [-7.66, 1.89, 19.48], [-3.87, 0.14, 20.03], [-5.92, 4.73, 21.85], [-7.67, 0.18, 22.51], [-5.69, 3.04, 22.51], [-5.46, 1.37, 23.26], [-3.83, 4.65, 6.67], [-1.91, 5.85, 7.16], [-3.83, 2.96, 7.25], [-11.49, 1.24, 7.75], [-1.91, 5.86, 9.51], [-3.83, 1.18, 10.15], [-1.91, 4.19, 10.18], [-1.92, 2.51, 10.82], [-3.83, 1.06, 12.58], [-1.92, 2.42, 13.24], [-3.83, 5.44, 13.24], [0.0, 3.77, 13.9], [-1.92, 2.28, 15.67], [-3.83, 3.63, 16.33], [-1.92, 0.6, 16.33], [-1.92, 4.98, 16.99], [-3.84, 3.5, 18.77], [-1.9, 4.87, 19.41], [-3.84, 1.84, 19.43], [-11.44, 0.15, 20.12], [-1.9, 4.62, 21.77], [-3.81, 0.0, 22.41], [-1.89, 2.87, 22.1], [-1.89, 1.15, 22.53], [-11.49, 4.65, 6.67], [-9.58, 5.85, 7.16], [-11.49, 2.96, 7.25], [-7.66, 1.24, 7.75], [-9.57, 5.86, 9.51], [-11.5, 1.18, 10.15], [-9.58, 4.19, 10.18], [-9.58, 2.51, 10.82], [-11.5, 1.06, 12.58], [-9.58, 2.42, 13.24], [0.0, 5.44, 13.24], [-7.66, 3.77, 13.9], [-9.58, 2.28, 15.67], [0.0, 3.63, 16.33], [-9.58, 0.6, 16.33], [-9.58, 4.98, 16.99], [-11.47, 3.49, 18.78], [-9.57, 4.86, 19.44], [-11.47, 1.84, 19.49], [-7.66, 0.25, 20.2], [-9.39, 4.7, 21.81], [0.01, 5.98, 22.51], [-9.63, 3.03, 22.54], [-9.85, 1.4, 23.34], [-7.25, 5.8, 47.15], [-10.12, 1.27, 47.15], [-7.97, 1.94, 46.3], [-10.85, 5.12, 46.3], [-8.61, 4.31, 45.78], [-5.73, 2.76, 45.77], [-5.7, 5.79, 44.16], [-8.57, 1.27, 44.16], [-10.76, 2.02, 43.45], [-7.88, 5.05, 43.45], [-10.08, 4.3, 42.72], [-7.2, 2.77, 42.72], [-7.22, 5.78, 41.18], [-10.09, 1.29, 41.18], [-7.89, 2.02, 40.45], [-10.76, 5.04, 40.45], [-8.56, 4.31, 39.73], [-5.68, 2.75, 39.73], [-5.68, 5.78, 38.19], [-8.56, 1.28, 38.19], [-10.76, 2.02, 37.46], [-7.89, 5.05, 37.46], [-10.09, 4.31, 36.73], [-7.22, 2.76, 36.74], [-7.22, 5.78, 35.19], [-10.09, 1.29, 35.2], [-7.89, 2.02, 34.47], [-10.76, 5.04, 34.47], [-8.56, 4.31, 33.74], [-5.68, 2.75, 33.74], [-5.68, 5.78, 32.2], [-8.56, 1.28, 32.2], [-10.76, 2.02, 31.48], [-7.89, 5.05, 31.48], [-10.09, 4.31, 30.75], [-7.22, 2.76, 30.75], [-7.21, 5.79, 29.23], [-10.1, 1.29, 29.22], [-7.89, 2.02, 28.49], [-10.77, 5.05, 28.5], [-8.58, 4.31, 27.81], [-5.67, 2.74, 27.73], [-5.73, 5.77, 26.19], [-8.6, 1.27, 26.24], [-10.77, 2.03, 25.52], [-7.94, 5.01, 25.65], [-10.09, 4.29, 24.86], [-7.29, 2.84, 24.82], [-1.5, 5.8, 47.15], [-4.37, 1.27, 47.15], [-2.22, 1.94, 46.3], [-5.1, 5.12, 46.3], [-2.86, 4.31, 45.78], [-11.48, 2.76, 45.77], [-11.44, 5.79, 44.16], [-2.82, 1.27, 44.16], [-5.01, 2.02, 43.45], [-2.13, 5.05, 43.45], [-4.33, 4.3, 42.72], [-1.46, 2.77, 42.72], [-1.47, 5.78, 41.18], [-4.34, 1.29, 41.18], [-2.14, 2.02, 40.45], [-5.01, 5.04, 40.45], [-2.81, 4.31, 39.73], [-11.43, 2.75, 39.73], [-11.43, 5.78, 38.19], [-2.81, 1.28, 38.19], [-5.02, 2.02, 37.46], [-2.14, 5.05, 37.46], [-4.34, 4.31, 36.73], [-1.47, 2.76, 36.74], [-1.47, 5.78, 35.19], [-4.34, 1.29, 35.2], [-2.14, 2.02, 34.47], [-5.01, 5.04, 34.47], [-2.81, 4.31, 33.74], [-11.43, 2.75, 33.74], [-11.43, 5.78, 32.2], [-2.81, 1.28, 32.2], [-5.02, 2.02, 31.48], [-2.14, 5.05, 31.48], [-4.34, 4.31, 30.75], [-1.47, 2.76, 30.75], [-1.47, 5.79, 29.23], [-4.35, 1.29, 29.21], [-2.15, 2.02, 28.48], [-5.02, 5.05, 28.48], [-2.82, 4.3, 27.8], [-11.44, 2.74, 27.73], [-11.47, 5.81, 26.22], [-2.88, 1.27, 26.14], [-5.13, 2.02, 25.48], [-2.18, 5.0, 25.65], [-4.31, 4.22, 24.86], [-1.44, 2.86, 24.85]], "largest_force_eV_per_A": 0.077}, "run_times": ["structure search with the learned potential PET-MAD and D3 (168 atoms): 266 s on 16 vCPUs (AMD EPYC).", "r²SCAN+rVV10 potentials and edges of a bulk crystal in our DFT code, 2 runs (4 to 12 atoms): 6 to 9 s each on 16 vCPUs (AMD EPYC, Intel Xeon).", "HSE06 band edges of a bulk crystal in our DFT code, 2 runs (4 to 12 atoms): 7 to 13 s each on 16 vCPUs (AMD EPYC).", "r²SCAN+rVV10 relaxation of a slab in our DFT code, 3 runs (72 to 168 atoms): 74 to 1,558 s each on 16 vCPUs (AMD EPYC).", "r²SCAN+rVV10 single point of a slab in our DFT code, 3 runs (72 to 168 atoms): 40 to 381 s each on 16 vCPUs (AMD EPYC)."]}